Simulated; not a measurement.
{"series": "added HCl, on bare GaN(10-10)", "what_changes": "the coverage", "about": "These values are gathered from the members' own records, and the series may have further members that aren't given here. A pair of members is compared in the methods that have both. The methods disagree on it if two put it in opposite orders, each by more than any stated margin, and it's otherwise too close to tell if one is within that margin. Signs are counted likewise. A percentage is null where the mean size is within the margin. Agreement between methods doesn't show that they're right.", "quantities": [{"quantity": "the mean energy of HCl(g) → HCl(surface, split or whole), in eV", "methods_and_checks": ["r²SCAN+rVV10, on the lowest structures that a search on learned potentials and DFT's relaxations found. A mean or a change counts from the starting surface. RPBE, rev-vdW-DF2 and HSE06 are single points on the r²SCAN+rVV10 structures and lattice, and of those only rev-vdW-DF2 has dispersion. The cell keeps the untreated lattice, so a modified layer can be strained. Energies have no zero-point, thermal or spin–orbit terms, and none is a barrier. These values haven't been checked against measurements."], "members": [{"member": "1.0 per nm², or 1/6 for each (1×1) cell of the unreconstructed face", "note": "The added atoms lie on the surface, and break none of its back bonds. Still whole: 0 of the 1 HCl.", "r²SCAN+rVV10": -3.15, "RPBE": -2.5, "rev-vdW-DF2": -2.87, "HSE06": -2.95}, {"member": "2.0 per nm², or 1/3 for each (1×1) cell of the unreconstructed face", "note": "The added atoms lie on the surface, and break none of its back bonds. Still whole: 0 of the 2 HCl.", "r²SCAN+rVV10": -3.35, "RPBE": -2.67, "rev-vdW-DF2": -3.07, "HSE06": -3.13}, {"member": "3.0 per nm², or 1/2 for each (1×1) cell of the unreconstructed face", "note": "The added atoms lie on the surface, and break none of its back bonds. Still whole: 0 of the 3 HCl.", "r²SCAN+rVV10": -3.22, "RPBE": -2.54, "rev-vdW-DF2": -2.95, "HSE06": -2.99}, {"member": "4.1 per nm², or 2/3 for each (1×1) cell of the unreconstructed face", "note": "The added atoms lie on the surface, and break none of its back bonds. Still whole: 0 of the 4 HCl.", "r²SCAN+rVV10": -3.25, "RPBE": -2.55, "rev-vdW-DF2": -2.98, "HSE06": -3.01}, {"member": "6.1 per nm², or 1 for each (1×1) cell of the unreconstructed face", "note": "The added atoms lie on the surface, and break none of its back bonds. Still whole: 0 of the 6 HCl.", "r²SCAN+rVV10": -3.02, "RPBE": -2.26, "rev-vdW-DF2": -2.76, "HSE06": -2.77}, {"member": "9.1 per nm², or 3/2 for each (1×1) cell of the unreconstructed face", "note": "Back bonds broken in the cell: 3. Added atoms that lie beneath a neighbour, other than H on N, O or a halogen: 1. Atoms other than H, N, O, S and halogens that lie over 1.2 Å from the starting places that they best match: 1 Ga (up to 5.3 Å; 1 lifted by over 1.5 Å, and at most 4.3). Still whole: 0 of the 9 HCl.", "r²SCAN+rVV10": -2.22, "RPBE": -1.58, "rev-vdW-DF2": -2.03, "HSE06": -1.99}], "agreement": {"margin": 0.03, "all methods": {"on_each_member's_sign": {"agree": 6, "disagree": 0}, "on_each_pair's_order": {"agree": 14, "disagree": 0, "too_close_to_tell": 1}}, "RPBE against r²SCAN+rVV10": {"on_each_member's_sign": {"agree": 6, "disagree": 0}, "on_each_pair's_order": {"agree": 14, "disagree": 0, "too_close_to_tell": 1}, "mean_difference": 0.685, "mean_absolute_difference_as_percent_of_the_mean_size": 22.6, "mean_absolute_difference_in_changes_between_members_as_percent_of_their_mean_size": 11.7}, "rev-vdW-DF2 against r²SCAN+rVV10": {"on_each_member's_sign": {"agree": 6, "disagree": 0}, "on_each_pair's_order": {"agree": 14, "disagree": 0, "too_close_to_tell": 1}, "mean_difference": 0.258, "mean_absolute_difference_as_percent_of_the_mean_size": 8.5, "mean_absolute_difference_in_changes_between_members_as_percent_of_their_mean_size": 8.0}, "HSE06 against r²SCAN+rVV10": {"on_each_member's_sign": {"agree": 6, "disagree": 0}, "on_each_pair's_order": {"agree": 14, "disagree": 0, "too_close_to_tell": 1}, "mean_difference": 0.228, "mean_absolute_difference_as_percent_of_the_mean_size": 7.5, "mean_absolute_difference_in_changes_between_members_as_percent_of_their_mean_size": 4.8}}}, {"quantity": "the rise of the vacuum level over the slab's inside, in eV", "methods_and_checks": [{"for": ["1.0 per nm², or 1/6 for each (1×1) cell of the unreconstructed face", "2.0 per nm², or 1/3 for each (1×1) cell of the unreconstructed face", "3.0 per nm², or 1/2 for each (1×1) cell of the unreconstructed face", "4.1 per nm², or 2/3 for each (1×1) cell of the unreconstructed face", "6.1 per nm², or 1 for each (1×1) cell of the unreconstructed face"], "about": "r²SCAN+rVV10, on the lowest structures that a search on learned potentials and DFT's relaxations found. A mean or a change counts from the starting surface. RPBE, rev-vdW-DF2 and HSE06 are single points on the r²SCAN+rVV10 structures and lattice, and of those only rev-vdW-DF2 has dispersion. The cell keeps the untreated lattice, so a modified layer can be strained. Energies have no zero-point, thermal or spin–orbit terms, and none is a barrier. These values haven't been checked against measurements."}, {"for": ["9.1 per nm², or 3/2 for each (1×1) cell of the unreconstructed face"], "about": "r²SCAN+rVV10, on the lowest structures that a search on learned potentials and DFT's relaxations found. A mean or a change counts from the starting surface. RPBE, rev-vdW-DF2 and HSE06 are single points on the r²SCAN+rVV10 structures and lattice, and of those only rev-vdW-DF2 has dispersion. The cell keeps the untreated lattice, so a modified layer can be strained. Energies have no zero-point, thermal or spin–orbit terms, and none is a barrier. These values haven't been checked against measurements. A rebuilt layer's shift of levels depends on the structure that its search ended in, which all the methods share. In 76 such layers a second search moved it by a mean 22% (0.24 eV) in r²SCAN+rVV10, and by up to 2 eV, with a change of sign. It moved 78 plain overlayers' shifts by a mean 4%, and seven of those by 0.05 to 0.5 eV."}], "members": [{"member": "1.0 per nm², or 1/6 for each (1×1) cell of the unreconstructed face", "r²SCAN+rVV10": 0.45, "RPBE": 0.47, "rev-vdW-DF2": 0.42, "HSE06": 0.5}, {"member": "2.0 per nm², or 1/3 for each (1×1) cell of the unreconstructed face", "r²SCAN+rVV10": 0.8, "RPBE": 0.83, "rev-vdW-DF2": 0.74, "HSE06": 0.88}, {"member": "3.0 per nm², or 1/2 for each (1×1) cell of the unreconstructed face", "r²SCAN+rVV10": 1.1, "RPBE": 1.14, "rev-vdW-DF2": 1.02, "HSE06": 1.22}, {"member": "4.1 per nm², or 2/3 for each (1×1) cell of the unreconstructed face", "r²SCAN+rVV10": 1.33, "RPBE": 1.37, "rev-vdW-DF2": 1.22, "HSE06": 1.48}, {"member": "6.1 per nm², or 1 for each (1×1) cell of the unreconstructed face", "r²SCAN+rVV10": 1.66, "RPBE": 1.69, "rev-vdW-DF2": 1.5, "HSE06": 1.84}, {"member": "9.1 per nm², or 3/2 for each (1×1) cell of the unreconstructed face", "r²SCAN+rVV10": 2.41, "RPBE": 2.45, "rev-vdW-DF2": 2.23, "HSE06": 2.63}], "agreement": {"margin": 0.03, "all methods": {"on_each_member's_sign": {"agree": 6, "disagree": 0}, "on_each_pair's_order": {"agree": 15, "disagree": 0}}, "RPBE against r²SCAN+rVV10": {"on_each_member's_sign": {"agree": 6, "disagree": 0}, "on_each_pair's_order": {"agree": 15, "disagree": 0}, "mean_difference": 0.0333, "mean_absolute_difference_as_percent_of_the_mean_size": 2.6, "mean_absolute_difference_in_changes_between_members_as_percent_of_their_mean_size": 1.1}, "rev-vdW-DF2 against r²SCAN+rVV10": {"on_each_member's_sign": {"agree": 6, "disagree": 0}, "on_each_pair's_order": {"agree": 15, "disagree": 0}, "mean_difference": -0.103, "mean_absolute_difference_as_percent_of_the_mean_size": 8.0, "mean_absolute_difference_in_changes_between_members_as_percent_of_their_mean_size": 8.6}, "HSE06 against r²SCAN+rVV10": {"on_each_member's_sign": {"agree": 6, "disagree": 0}, "on_each_pair's_order": {"agree": 15, "disagree": 0}, "mean_difference": 0.133, "mean_absolute_difference_as_percent_of_the_mean_size": 10.3, "mean_absolute_difference_in_changes_between_members_as_percent_of_their_mean_size": 9.4}}}, {"quantity": "the mean energy of HCl(g) → HCl(surface, split or whole), with the RPA, in eV", "methods_and_checks": ["r²SCAN+rVV10, as for the other mean energy. The RPA is exact exchange and the random-phase approximation's correlation on PBEsol's orbitals, in the DFT code, as single points without spin on the r²SCAN+rVV10 structures, and rSE adds renormalised single excitations. The slabs have one shifted k-point, or 2×2 where that needed a large correction, and 10 Å or more of vacuum, and the response a cutoff of 200 eV, with the DFT code's own corrections for the mesh and that cutoff. A 2×2 mesh moved three such energies by at most 2%, and six with large corrections by 1 to 22% (about 0.02 eV at most). 400 eV moved three on Si(100) by about 1%. These values haven't been checked against measurements."], "members": [{"member": "1.0 per nm², or 1/6 for each (1×1) cell of the unreconstructed face", "r²SCAN+rVV10": -3.15, "RPA": -2.96, "RPA+rSE": -2.94}, {"member": "2.0 per nm², or 1/3 for each (1×1) cell of the unreconstructed face", "r²SCAN+rVV10": -3.35, "RPA": -3.15, "RPA+rSE": -3.14}, {"member": "3.0 per nm², or 1/2 for each (1×1) cell of the unreconstructed face", "r²SCAN+rVV10": -3.22, "RPA": -3.02, "RPA+rSE": -3.02}, {"member": "4.1 per nm², or 2/3 for each (1×1) cell of the unreconstructed face", "r²SCAN+rVV10": -3.25, "RPA": -3.05, "RPA+rSE": -3.05}, {"member": "6.1 per nm², or 1 for each (1×1) cell of the unreconstructed face", "r²SCAN+rVV10": -3.02, "RPA": -2.84, "RPA+rSE": -2.85}, {"member": "9.1 per nm², or 3/2 for each (1×1) cell of the unreconstructed face", "r²SCAN+rVV10": -2.22, "RPA": -2.03, "RPA+rSE": -2.07}], "agreement": {"margin": 0.03, "all methods": {"on_each_member's_sign": {"agree": 6, "disagree": 0}, "on_each_pair's_order": {"agree": 14, "disagree": 0, "too_close_to_tell": 1}}, "RPA against r²SCAN+rVV10": {"on_each_member's_sign": {"agree": 6, "disagree": 0}, "on_each_pair's_order": {"agree": 14, "disagree": 0, "too_close_to_tell": 1}, "mean_difference": 0.193, "mean_absolute_difference_as_percent_of_the_mean_size": 6.4, "mean_absolute_difference_in_changes_between_members_as_percent_of_their_mean_size": 2.2}, "RPA+rSE against r²SCAN+rVV10": {"on_each_member's_sign": {"agree": 6, "disagree": 0}, "on_each_pair's_order": {"agree": 14, "disagree": 0, "too_close_to_tell": 1}, "mean_difference": 0.19, "mean_absolute_difference_as_percent_of_the_mean_size": 6.3, "mean_absolute_difference_in_changes_between_members_as_percent_of_their_mean_size": 6.6}}}, {"quantity": "the energy to take off GaCl₃(g), in eV", "methods_and_checks": ["r²SCAN+rVV10. Each value is one local removal from the lowest structure that a search found, with ligands from within 5 Å. What stays behind was only relaxed, so a value is an upper bound, and can jump by several eV between members with the atom that was within reach and how well its hole heals. All the methods share those structures, so their agreement doesn't make such a jump a trend in etching. None has been checked against a measurement. RPBE, rev-vdW-DF2 and HSE06 are single points on the r²SCAN+rVV10 structures and lattice, and of those only rev-vdW-DF2 has dispersion. The cell keeps the untreated lattice, so a modified layer can be strained. Energies have no zero-point, thermal or spin–orbit terms, and none is a barrier."], "members": [{"member": "3.0 per nm², or 1/2 for each (1×1) cell of the unreconstructed face", "note": "Bonds cut: 3 Ga–N and 2 Ga–Cl. It had 1 of its 3 ligands, and took 2 from other atoms.", "r²SCAN+rVV10": 6.86, "RPBE": 4.78, "rev-vdW-DF2": 6.18, "HSE06": 6.05}, {"member": "4.1 per nm², or 2/3 for each (1×1) cell of the unreconstructed face", "note": "Bonds cut: 3 Ga–N and 2 Ga–Cl. It had 1 of its 3 ligands, and took 2 from other atoms.", "r²SCAN+rVV10": 6.76, "RPBE": 4.64, "rev-vdW-DF2": 6.11, "HSE06": 5.89}, {"member": "6.1 per nm², or 1 for each (1×1) cell of the unreconstructed face", "note": "Bonds cut: 3 Ga–N and 2 Ga–Cl. It had 1 of its 3 ligands, and took 2 from other atoms.", "r²SCAN+rVV10": 6.15, "RPBE": 3.78, "rev-vdW-DF2": 5.6, "HSE06": 5.2}, {"member": "9.1 per nm², or 3/2 for each (1×1) cell of the unreconstructed face", "note": "Bonds cut: 1 Ga–Cl. It had 3 of its 3 ligands already.", "r²SCAN+rVV10": 0.66, "RPBE": -0.47, "rev-vdW-DF2": 0.49, "HSE06": 0.01}], "agreement": {"margin": 0.03, "all methods": {"on_each_member's_sign": {"agree": 3, "disagree": 1}, "on_each_pair's_order": {"agree": 6, "disagree": 0}}, "RPBE against r²SCAN+rVV10": {"on_each_member's_sign": {"agree": 3, "disagree": 1}, "on_each_pair's_order": {"agree": 6, "disagree": 0}, "mean_difference": -1.93, "mean_absolute_difference_as_percent_of_the_mean_size": 37.7, "mean_absolute_difference_in_changes_between_members_as_percent_of_their_mean_size": 19.6}, "rev-vdW-DF2 against r²SCAN+rVV10": {"on_each_member's_sign": {"agree": 4, "disagree": 0}, "on_each_pair's_order": {"agree": 6, "disagree": 0}, "mean_difference": -0.513, "mean_absolute_difference_as_percent_of_the_mean_size": 10.0, "mean_absolute_difference_in_changes_between_members_as_percent_of_their_mean_size": 8.5}, "HSE06 against r²SCAN+rVV10": {"on_each_member's_sign": {"agree": 3, "disagree": 0, "too_close_to_tell": 1}, "on_each_pair's_order": {"agree": 6, "disagree": 0}, "mean_difference": -0.82, "mean_absolute_difference_as_percent_of_the_mean_size": 16.1, "mean_absolute_difference_in_changes_between_members_as_percent_of_their_mean_size": 5.0}}}, {"quantity": "the energy to take off NH₃(g), in eV", "methods_and_checks": ["r²SCAN+rVV10. Each value is one local removal from the lowest structure that a search found, with ligands from within 5 Å. What stays behind was only relaxed, so a value is an upper bound, and can jump by several eV between members with the atom that was within reach and how well its hole heals. All the methods share those structures, so their agreement doesn't make such a jump a trend in etching. None has been checked against a measurement. RPBE, rev-vdW-DF2 and HSE06 are single points on the r²SCAN+rVV10 structures and lattice, and of those only rev-vdW-DF2 has dispersion. The cell keeps the untreated lattice, so a modified layer can be strained. Energies have no zero-point, thermal or spin–orbit terms, and none is a barrier."], "members": [{"member": "3.0 per nm², or 1/2 for each (1×1) cell of the unreconstructed face", "note": "Bonds cut: 3 Ga–N and 2 N–H. It had 1 of its 3 ligands, and took 2 from other atoms. With the rest in its lowest known form it would be 5.01 eV in r²SCAN+rVV10.", "r²SCAN+rVV10": 6.03, "RPBE": 4.58, "rev-vdW-DF2": 5.52, "HSE06": 5.68}, {"member": "4.1 per nm², or 2/3 for each (1×1) cell of the unreconstructed face", "note": "Bonds cut: 3 Ga–N and 2 N–H. It had 1 of its 3 ligands, and took 2 from other atoms.", "r²SCAN+rVV10": 6.19, "RPBE": 4.74, "rev-vdW-DF2": 5.68, "HSE06": 5.84}, {"member": "6.1 per nm², or 1 for each (1×1) cell of the unreconstructed face", "note": "Bonds cut: 3 Ga–N and 2 N–H. It had 1 of its 3 ligands, and took 2 from other atoms.", "r²SCAN+rVV10": 4.64, "RPBE": 3.58, "rev-vdW-DF2": 4.29, "HSE06": 4.49}, {"member": "9.1 per nm², or 3/2 for each (1×1) cell of the unreconstructed face", "note": "Bonds cut: 2 Ga–N and 1 N–H. It had 2 of its 3 ligands, and took 1 from other atoms.", "r²SCAN+rVV10": 0.89, "RPBE": -0.13, "rev-vdW-DF2": 0.74, "HSE06": 0.57}], "agreement": {"margin": 0.03, "all methods": {"on_each_member's_sign": {"agree": 3, "disagree": 1}, "on_each_pair's_order": {"agree": 6, "disagree": 0}}, "RPBE against r²SCAN+rVV10": {"on_each_member's_sign": {"agree": 3, "disagree": 1}, "on_each_pair's_order": {"agree": 6, "disagree": 0}, "mean_difference": -1.25, "mean_absolute_difference_as_percent_of_the_mean_size": 28.1, "mean_absolute_difference_in_changes_between_members_as_percent_of_their_mean_size": 9.7}, "rev-vdW-DF2 against r²SCAN+rVV10": {"on_each_member's_sign": {"agree": 4, "disagree": 0}, "on_each_pair's_order": {"agree": 6, "disagree": 0}, "mean_difference": -0.38, "mean_absolute_difference_as_percent_of_the_mean_size": 8.6, "mean_absolute_difference_in_changes_between_members_as_percent_of_their_mean_size": 7.2}, "HSE06 against r²SCAN+rVV10": {"on_each_member's_sign": {"agree": 4, "disagree": 0}, "on_each_pair's_order": {"agree": 6, "disagree": 0}, "mean_difference": -0.293, "mean_absolute_difference_as_percent_of_the_mean_size": 6.6, "mean_absolute_difference_in_changes_between_members_as_percent_of_their_mean_size": 3.6}}}]}